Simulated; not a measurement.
{"what": "One Ne atom of 25 eV hits Si(100)-(2×1), with one Cl on each dimer atom, along the normal, as an ion from a plasma would", "aimed_at": "point 1 of an evenly scattered sequence", "series": "Other records change one of the energy, the projectile, the angle, the aim and the surface.", "method": "Born–Oppenheimer dynamics on r²SCAN forces from plane-wave PAW DFT in VASP, at a cutoff of 400 eV, with the PAW files Si_GW, H_GW, Cl_h and Ne_GW, the Γ point, Gaussian smearing of 0.08 eV and no dipole correction. Our script moved the atoms by velocity Verlet, with a varying time step. The slab was relaxed in r²SCAN, to forces of 0.03 eV/Å, and starts at rest, with no thermal or zero-point motion. The Ne arrives as a neutral atom with 25 eV far from the surface, and stands for an ion that has been neutralised on its way in. The atoms at the slab's back are on weak springs, with friction and a mass of at least 16 daltons, so that they take up the shock as a deep solid would. Atoms over 6.1 Å to the side of the first contact have a weaker friction, which takes up what would have spread sideways, unless the projectile has touched them or they're off their sites. Spin-polarised states are tried as atoms come loose. They're also tried every 70 steps while a bond is broken. If a trial's state is lower, and the atom or group that gains the moment is loose, that gets the difference back as motion, having been pulled back by too high a state. Otherwise the difference is lost. Whatever comes clear of the slab is taken out of the cell, and its energy is corrected for the rest of its way by calculating it and the slab apart. The run ends 60 fs after the last atom had 1 eV or was on its way out, or at a limit of time or steps. It goes on for up to 510 fs after the hardest collision while a halogen, or a projectile heavier than He, is driven in and most of the energy is potential, since it may then rebound. If a bond has changed, an atom other than H is over 2 Å from its place, or the slab has gained or lost an atom, it's then relaxed with its back held, which is a sudden quench.", "surface": "The slab was cut from the bulk crystal, with 7 atomic layers and an H-capped back. The lowest 2 layers and their H are held. For this impact it was repeated sideways, to 2 times the area and thickened by 2.7 Å of its crystal. The cell is Si₁₄₄Cl₁₆H₃₂, over 236 Å², and 13.6 Å thick. Here only 64 atoms count as its back, and the rest are free.", "known_errors": "This is one trajectory, and no yield or mean. The first collision changes smoothly with the aim and the energy, but what leaves and what damage stays can change wholly with a shift of a few tenths of an Å, as a real surface's vibrations would bring. The surface is undamaged, where one under a plasma is soon disordered. The electrons stay in their ground state, so an ion's neutralisation energy and any heating of the electrons are left out. Along the part of its path that lies no more than 1 Å outside the slab, Lindhard and Scharff's formula puts the projectile's loss to them at 1.8 eV (7% of its energy), which is only a rough guide for so slow an atom. The usual cells' sizes and frictions were tested with the learned potential NEP89 and a ZBL repulsion, on 780 impacts of Ar at 25 to 75 eV on 13 surfaces, against cells of about 800 to 1,500 atoms, which for the amorphous ones were wider but no deeper. The projectile's fate was the same in 97%, and the energy that it kept differed by a mean 0.4% of the impact's. Where either cell lost an atom off its top, both lost as many in about 70%. The counts of broken bonds differed by 28% of their mean. This sort of impact hasn't been checked against measurements.", "depths": "Depths count down from the host's top, which is the highest atom of its own elements in the slab at rest, outside any loose molecule, and are negative above that. Bonds are judged by distance.", "first_atoms_near_the_line_of_flight_in_r²SCAN": [{"atom": "Si", "depth_Å": 1.21, "off_the_line_by_Å": 1.91, "bonded_to": "4 Si", "its_shortest_bond_Å": 2.35}, {"atom": "Si", "depth_Å": 2.45, "off_the_line_by_Å": 0.14, "bonded_to": "4 Si", "its_shortest_bond_Å": 2.37}, {"atom": "Si", "depth_Å": 3.84, "off_the_line_by_Å": 1.84, "bonded_to": "4 Si", "its_shortest_bond_Å": 2.37}, {"atom": "Si", "depth_Å": 6.65, "off_the_line_by_Å": 1.81, "bonded_to": "4 Si", "its_shortest_bond_Å": 2.34}], "outcome_in_r²SCAN": "The Ne is reflected, and keeps 0.19 eV (0.8% of its energy). Nothing else leaves within 414 fs. The impact reaches the slab's back, so the slab wasn't relaxed.", "the_trajectory_in_r²SCAN": {"fs": 414, "steps": 185, "the_projectile's_greatest_depth_Å": 1.5, "its_closest_approaches_Å": {"Cl": 2.43, "Si": 1.22}, "falls_to_a_lower_electronic_state": ["0.11 eV at 79 fs"], "what_came_clear": [{"what": "Ne", "through": "the top", "clear_after_fs": 354, "kinetic_energy_far_away_eV": 0.19, "degrees_from_the_normal": 9, "turned_by_degrees": 171, "cost_of_the_rest_of_its_way_when_taken_out_eV": 0.01}], "greatest_kinetic_energy_of_one_of_the_slab's_atoms_eV": {"Si": {"in_the_trajectory": 14.38, "from_a_head-on_collision_of_two_free_atoms": 24.33}, "Cl": {"in_the_trajectory": 0.4, "from_a_head-on_collision_of_two_free_atoms": 23.12}}, "where_the_energy_is_at_the_end_eV": {"the_motion_of_all_that_left": 0.19, "the_motion_of_all_that_stayed": 4.23, "potential_energy": 11.03, "taken_up_by_friction": 9.36, "lost_in_changes_of_electronic_state": 0.14, "lost_by_the_total's_error": 0.06}, "some_steps": {"columns": ["fs", "the projectile's depth, Å", "its kinetic energy, eV", "its nearest atom, Å", "the slab's kinetic energy, eV", "the potential energy, eV"], "rows": [[0.8, -3.86, 25.01, "Cl 3.23", 0.0, 0.0], [5.0, -3.21, 24.94, "Cl 2.89", 0.0, 0.07], [9.3, -2.56, 24.76, "Cl 2.66", 0.0, 0.25], [13.5, -1.91, 24.65, "Cl 2.60", 0.01, 0.37], [17.7, -1.26, 24.75, "Cl 2.69", 0.01, 0.27], [21.9, -0.61, 24.66, "Si 2.66", 0.02, 0.34], [26.2, 0.04, 23.49, "Si 2.27", 0.03, 1.5], [30.7, 0.68, 19.44, "Si 1.79", 0.16, 5.4], [37.3, 1.4, 3.76, "Si 1.22", 5.18, 16.19], [61.6, 1.01, 1.04, "Si 2.49", 15.96, 8.04], [120.2, -0.76, 0.76, "Cl 2.51", 4.56, 18.45], [225.2, -2.32, 0.24, "Cl 2.89", 5.69, 14.39], [351.2, -4.02, 0.2, "Cl 3.59", 4.93, 11.31], [393.2, null, null, null, 3.89, 11.69]]}}, "the_hardest_collision": {"about": "The step with the greatest force on the projectile, before anything had left. Its potential energy counts from the slab at rest and the projectile far away, and is a single point in each method on r²SCAN's structures. ", "fs": 37.3, "depth_Å": 1.4, "nearest_atom": "Si", "distance_Å": 1.22, "the_projectile's_kinetic_energy_eV": 3.76, "potential_energy_eV": {"r²SCAN": 16.19, "r²SCAN+rVV10": 16.09, "PBEsol": 15.81, "RPBE": 16.88}, "the_methods'_spread": "1.07 eV, which is 4% of the impact's energy"}, "starting_structure": {"about": "36 atoms at and beneath the first contact, relaxed in r²SCAN. All places are in Cartesian Å, with x and y from the aim, and z from the host's top. The line of flight crosses x = y = 0 at z = 3.93.", "cell": [[10.872, 10.872, 0.0], [-10.872, 10.872, 0.0], [0.0, 0.0, 27.6]], "r²SCAN_gap_on_these_k-points_eV": 1.22, "atoms": ["Cl -0.15 2.74 1.94", "Cl -2.87 0.03 1.94", "Cl 2.59 0.01 1.93", "Cl -0.13 -2.71 1.93", "Si -0.64 3.23 0.00", "Si -3.36 0.52 0.00", "Si 4.79 -2.20 0.00", "Si 2.08 -4.92 0.00", "Si 3.08 -0.49 0.00", "Si 0.37 -3.21 0.00", "Si -2.35 4.94 0.00", "Si -5.07 2.23 0.00", "Si -1.56 1.44 -1.21", "Si 1.16 4.16 -1.21", "Si -4.28 -1.28 -1.21", "Si 3.87 -4.00 -1.21", "Si 1.29 -1.41 -1.21", "Si 4.01 1.30 -1.21", "Si -1.43 -4.13 -1.21", "Si -4.15 4.02 -1.21", "Si -0.14 0.01 -2.45", "Si 2.58 2.73 -2.45", "Si -2.86 -2.70 -2.45", "Si 2.58 -2.71 -2.69", "Si -2.85 2.73 -2.69", "Si 5.30 0.01 -2.69", "Si 1.22 1.37 -3.84", "Si -1.49 -1.35 -3.84", "Si 3.94 -1.35 -4.02", "Si 1.23 -4.07 -4.02", "Si -1.49 4.08 -4.02", "Si -4.21 1.37 -4.02", "Si 2.56 0.04 -5.29", "Si -0.16 -2.68 -5.29", "Si -0.10 2.70 -5.29", "Si -2.82 -0.02 -5.29"]}, "run_times": ["r²SCAN relaxation in VASP (192 atoms): 1,309 s on 32 vCPUs (AMD EPYC).", "single points of a free atom or molecule in VASP, in several spin states (r²SCAN) (1 atoms): 35 s on 16 vCPUs (AMD EPYC).", "a leg of a r²SCAN trajectory in VASP, 5 runs (193 atoms): 5,588 to 7,468 s each on 32 vCPUs (AMD EPYC, Intel Xeon).", "single points in VASP (r²SCAN, r²SCAN+rVV10, PBEsol, RPBE), 2 runs (192 to 193 atoms): 454 to 635 s each on 32 vCPUs (AMD EPYC, Intel Xeon).", "single points of a free atom or molecule in VASP, in several spin states (r²SCAN, r²SCAN+rVV10, PBEsol, RPBE) (1 atoms): 72 s on 16 vCPUs (AMD EPYC).", "r²SCAN single point in VASP, with Bader's charges by critic2 (192 atoms): 836 s on 32 vCPUs (Intel Xeon)."]}